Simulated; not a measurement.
{"material": "F-43m InP(110) on P4mm BaTiO₃(100)", "family": "junctions of semiconductors and insulators", "design": {"substrate": "BaTiO3", "film": "InP", "fit": 1}, "method": "One abrupt interface between two stoichiometric slabs in vacuum, at 0 K, with the film strained to the substrate. Indices are on the axes of each space group's standard setting. Each crystal was relaxed beforehand in r²SCAN+rVV10 in VASP. The learned potential PET-MAD ranked its faces and endings, and with D3 chose the arrangement, and but for magnetic metals and some other magnets set the film's thinning and inner displacements and each slab's far face, which DFT holds as they are. r²SCAN+rVV10 in our DFT code (PAW, 480 eV, dipole correction) relaxed up to 6 Å on each side of the interface, and the same atoms of each slab alone, for up to three pairs of endings. The values are those of the pair with the highest work of separation less the cost of its two cuts, which is the potential's less what the bare slabs gain in DFT. Band edges are those of the unstrained bulk crystals in HSE06, plus any spin–orbit shift from r²SCAN in VASP, lined up by the atoms' potentials in each slab's middle, and followed to the interface along any field there.", "check_against_measurements": {"summary": "The valence offsets were compared with published measurements on 103 pairs, whatever face was measured, and the conduction offsets on 40, many of them derived from measured gaps. They were 0.91 and 0.93 eV off (root mean square). Half of the valence offsets were within 0.38 eV, but 19 missed by over 1 eV, and the worst by 3.9 eV. Sorted afterwards, those with a face that is said to be made neutral by a partly filled plane, or with a warning of a field, did no better than predicting no change, and those with a gap of over 6 eV were about 1.2 eV off. The work and the dipole are unchecked. About a fifth of the library was added after this comparison: most of its magnets, ordered alloys and semimetals, every crystal of over 24 atoms, and those with Pr, Nd or a noble gas.", "properties": {"valence offset": {"bar": "missed, with a mean error in a change of 0.92 eV, against a bar of 0.35 and 1.76 for predicting no change", "least_change_taken_as_resolved": "0.95 eV"}, "conduction offset": {"bar": "missed, with a mean error in a change of 0.70 eV, against a bar of 0.35 and 1.42 for predicting no change", "least_change_taken_as_resolved": "0.95 eV"}}}, "known_limit": "Our DFT code often warns that a k-mesh, which is shifted off Γ, lacks the crystal's symmetry. For 107 bulk crystals with that warning, the HSE06 gaps were within 0.1 eV of VASP's. Its effect on the slabs is untested.", "warnings": ["Nothing tests how far the two crystals would react in time, or whether this interface could be grown. Other faces, endings or oxygen contents can give very different values."], "substrate": {"formula": "BaTiO3", "space_group": "P4mm", "lattice_lengths_A": [3.976, 3.976, 4.038], "face": "(100)", "cells_in_the_ending": 1, "outer_planes_before_relaxing": "TiO₂, BaO at 2.0 Å", "on_the_relaxed_bare_face": "each element's outermost atom lies at a depth of 0.0 Å for O, 0.1 Å for Ti and 1.9 Å for Ba", "hse06_gap_eV": 3.28, "r2scan_rvv10_gap_without_spin_orbit_coupling_eV": 2.21, "spin_orbit_coupling_included": true, "bare_ionisation_energy_eV": 7.45, "bare_electron_affinity_eV": 4.17}, "film": {"formula": "InP", "space_group": "F-43m", "lattice_lengths_A": [5.886, 5.886, 5.886], "face": "(110)", "cells_in_the_ending": 1, "outer_planes_before_relaxing": "InP, InP at 2.1 Å", "on_the_relaxed_bare_face": "each element's outermost atom lies at a depth of 0.0 Å for P and 0.7 Å for In", "note": "The lattice lengths are the unstrained crystal's, and the bare levels the strained film's.", "hse06_gap_eV": 1.38, "r2scan_rvv10_gap_without_spin_orbit_coupling_eV": 1.06, "spin_orbit_coupling_included": true, "bare_ionisation_energy_eV": 5.6, "bare_electron_affinity_eV": 4.21}, "fit": "2 cells of InP(110) on 3 of BaTiO₃(100), with [1-10] along [001], in 48.2 Å² and 119 atoms; the film is strained by +1.3% and −3.0% in the plane and +0.3% along its normal", "values": {"valence_offset_eV": 1.97, "conduction_offset_eV": 0.07, "work_of_separation_J_per_m2": 0.75, "shortest_distance_across_A": 2.25, "interface_dipole_eV": 0.12, "alignment": "between types I and II, as the two conduction edges are nearly level"}, "standard_errors": {}, "definitions": {"valence_offset_eV": "The film's valence edge less the substrate's.", "conduction_offset_eV": "The film's conduction edge less the substrate's.", "work_of_separation_J_per_m2": "The energy to part the interface into two relaxed slabs, with the film still strained.", "shortest_distance_across_A": "The shortest distance between an atom of the substrate and one of the film.", "interface_dipole_eV": "How far joining raises the film's levels against the substrate's, from where a common vacuum level puts them."}, "search": ["the learned potential PET-MAD, with D3's dispersion, relaxed 32 placings of 2 pairs of endings, and has a work of separation of 0.76 J/m² for this one", "BaTiO₃ ends, before relaxing and in one cell of its face, in TiO₂, BaO at 2.0 Å", "InP ends, before relaxing and in one cell of its face, in InP, InP at 2.1 Å"], "other_endings": ["in the same DFT with BaTiO₃ ending in BaO, TiO₂ at 2.0 Å, which ranks 0.17 J/m² behind: valence offset +1.58 eV, conduction offset −0.32 eV, dipole +3.35 eV and work of separation 0.58 J/m², with a bare ionisation energy of 3.83 eV for BaTiO₃ and In–O nearest across (its joined cell's furthest atom, of O, moved 0.78 Å; less sure, for the start of a reaction or of mixing)"], "bonding": "shortest distance across 2.25 Å (In–O, the film's atom first); contacts within 1.17 times their covalent radii and 0.7 Å of both atoms' shortest: In–O 2.1 per nm² at 2.25 Å, P–Ti 4.2 per nm² at 2.56–2.72 Å", "structure": {"cell_A": [[0.0, 4.038, 0.0], [-11.928, 0.0, 0.0], [0.0, 0.0, 56.0]], "symbols": "Ba O Ti O O Ba O Ti O O Ba O Ti O O Ba O Ti O O Ba O Ti O O Ba O Ti O O Ba O Ti O O Ba O Ti O O Ba O Ti O O Ba O Ti O O Ba O Ti O O Ba O Ti O O Ba O Ti O O Ba O Ti O O Ba O Ti O O In P In P In P In P In P In P In P In P In P In P In P In P In P In P In P In P In P In P In P In P In P In P", "substrate_atoms": 75, "positions_from_the_learned_potential_A": [[-7.94, 0.02, 7.37], [-5.97, 1.97, 7.33], [-5.95, 2.07, 9.22], [-5.97, 3.97, 9.23], [-7.96, 1.98, 9.24], [-7.95, 0.01, 11.28], [-5.97, 1.97, 11.27], [-5.96, 2.09, 13.24], [-5.96, 3.95, 13.24], [-7.95, 1.97, 13.24], [-7.95, 0.01, 15.23], [-5.96, 1.97, 15.23], [-5.96, 2.09, 17.21], [-5.96, 3.95, 17.21], [-7.95, 1.97, 17.21], [-7.95, 0.01, 19.2], [-5.96, 1.97, 19.2], [-6.01, 2.1, 21.19], [-5.95, 3.94, 21.2], [-7.92, 1.97, 21.19], [-7.93, 0.01, 23.18], [-5.93, 1.96, 23.17], [-6.12, 2.13, 25.13], [-5.97, 3.91, 25.13], [-7.95, 1.97, 25.08], [-3.97, 0.02, 7.37], [-2.0, 1.97, 7.33], [-1.97, 2.07, 9.22], [-1.99, 3.97, 9.23], [-3.98, 1.98, 9.24], [-3.97, 0.01, 11.28], [-1.99, 1.97, 11.27], [-1.99, 2.09, 13.24], [-1.99, 3.95, 13.24], [-3.98, 1.97, 13.24], [-3.98, 0.01, 15.23], [-1.99, 1.97, 15.23], [-1.99, 2.09, 17.21], [-1.99, 3.95, 17.21], [-3.98, 1.97, 17.21], [-3.98, 0.01, 19.2], [-1.99, 1.97, 19.2], [-2.08, 2.09, 21.21], [-1.97, 3.94, 21.19], [-3.94, 1.97, 21.19], [-4.0, 0.02, 23.28], [-2.0, 1.96, 23.17], [-2.08, 2.12, 25.17], [-1.94, 3.91, 25.16], [-3.88, 1.96, 25.28], [-11.92, 0.02, 7.37], [-9.95, 1.97, 7.33], [-9.92, 2.07, 9.22], [-9.94, 3.97, 9.23], [-0.01, 1.98, 9.24], [-11.92, 0.01, 11.28], [-9.94, 1.97, 11.27], [-9.94, 2.09, 13.24], [-9.94, 3.95, 13.24], [0.0, 1.97, 13.24], [0.0, 0.01, 15.23], [-9.94, 1.97, 15.23], [-9.94, 2.09, 17.21], [-9.94, 3.95, 17.21], [0.0, 1.97, 17.21], [0.0, 0.01, 19.2], [-9.94, 1.97, 19.2], [-10.0, 2.1, 21.12], [-9.92, 3.94, 21.19], [-11.86, 1.97, 21.2], [-0.08, 4.03, 23.19], [-9.87, 1.99, 23.2], [-10.0, 2.03, 25.01], [-10.0, 3.96, 25.53], [-11.79, 1.96, 24.98], [-5.23, 3.95, 47.99], [-0.54, 1.93, 48.67], [-1.84, 1.92, 46.45], [-3.36, 3.94, 46.34], [-4.83, 3.94, 44.24], [-0.4, 1.92, 44.3], [-1.83, 1.92, 42.19], [-3.35, 3.94, 42.19], [-4.81, 3.94, 40.11], [-0.37, 1.92, 40.11], [-1.83, 1.92, 38.02], [-3.35, 3.94, 38.02], [-4.81, 3.94, 35.93], [-0.37, 1.92, 35.93], [-1.83, 1.92, 33.85], [-3.35, 3.94, 33.85], [-4.89, 3.94, 31.82], [-0.27, 1.92, 31.84], [-1.71, 1.93, 29.79], [-3.2, 3.95, 29.92], [-4.84, 3.92, 28.09], [-0.71, 1.94, 27.52], [-11.2, 3.95, 47.99], [-6.51, 1.93, 48.67], [-7.8, 1.92, 46.45], [-9.32, 3.94, 46.34], [-10.8, 3.94, 44.24], [-6.36, 1.92, 44.3], [-7.79, 1.92, 42.19], [-9.32, 3.94, 42.19], [-10.77, 3.94, 40.11], [-6.33, 1.92, 40.11], [-7.79, 1.92, 38.02], [-9.32, 3.94, 38.02], [-10.77, 3.94, 35.93], [-6.33, 1.92, 35.93], [-7.79, 1.92, 33.85], [-9.32, 3.94, 33.85], [-10.7, 3.94, 31.7], [-6.42, 1.93, 31.71], [-7.9, 1.93, 29.57], [-9.43, 3.95, 29.46], [-11.15, 3.96, 27.46], [-6.18, 1.89, 27.69]], "relaxed_positions_A": [[-7.94, 0.02, 7.37], [-5.97, 1.97, 7.33], [-5.95, 2.07, 9.22], [-5.97, 3.97, 9.23], [-7.96, 1.98, 9.24], [-7.95, 0.01, 11.28], [-5.97, 1.97, 11.27], [-5.96, 2.09, 13.24], [-5.96, 3.95, 13.24], [-7.95, 1.97, 13.24], [-7.95, 0.01, 15.23], [-5.96, 1.97, 15.23], [-5.96, 2.09, 17.21], [-5.96, 3.95, 17.21], [-7.95, 1.97, 17.21], [-7.95, 0.01, 19.2], [-5.96, 1.97, 19.2], [-6.01, 2.1, 21.2], [-5.96, 3.94, 21.19], [-7.92, 1.97, 21.18], [-7.93, 0.01, 23.19], [-5.94, 1.95, 23.17], [-6.13, 2.13, 25.14], [-5.99, 3.91, 25.13], [-7.97, 1.98, 25.08], [-3.97, 0.02, 7.37], [-2.0, 1.97, 7.33], [-1.97, 2.07, 9.22], [-1.99, 3.97, 9.23], [-3.98, 1.98, 9.24], [-3.97, 0.01, 11.28], [-1.99, 1.97, 11.27], [-1.99, 2.09, 13.24], [-1.99, 3.95, 13.24], [-3.98, 1.97, 13.24], [-3.98, 0.01, 15.23], [-1.99, 1.97, 15.23], [-1.99, 2.09, 17.21], [-1.99, 3.95, 17.21], [-3.98, 1.97, 17.21], [-3.98, 0.01, 19.2], [-1.99, 1.97, 19.2], [-2.07, 2.09, 21.21], [-1.98, 3.94, 21.19], [-3.95, 1.97, 21.18], [-4.0, 0.02, 23.3], [-2.0, 1.96, 23.17], [-2.07, 2.12, 25.18], [-1.94, 3.91, 25.16], [-3.88, 1.96, 25.29], [-11.92, 0.02, 7.37], [-9.95, 1.97, 7.33], [-9.92, 2.07, 9.22], [-9.94, 3.97, 9.23], [-0.01, 1.98, 9.24], [-11.92, 0.01, 11.28], [-9.94, 1.97, 11.27], [-9.94, 2.09, 13.24], [-9.94, 3.95, 13.24], [0.0, 1.97, 13.24], [0.0, 0.01, 15.23], [-9.94, 1.97, 15.23], [-9.94, 2.09, 17.21], [-9.94, 3.95, 17.21], [0.0, 1.97, 17.21], [0.0, 0.01, 19.2], [-9.94, 1.97, 19.2], [-9.99, 2.1, 21.13], [-9.92, 3.95, 21.2], [-11.87, 1.97, 21.19], [-0.07, 4.03, 23.19], [-9.87, 2.0, 23.2], [-10.0, 2.03, 25.02], [-10.01, 3.97, 25.53], [-11.79, 1.96, 24.96], [-5.22, 3.95, 48.01], [-0.53, 1.93, 48.69], [-1.82, 1.93, 46.46], [-3.34, 3.95, 46.35], [-4.82, 3.95, 44.26], [-0.39, 1.93, 44.32], [-1.81, 1.93, 42.21], [-3.34, 3.95, 42.21], [-4.8, 3.94, 40.12], [-0.36, 1.93, 40.12], [-1.81, 1.93, 38.03], [-3.34, 3.95, 38.03], [-4.8, 3.94, 35.95], [-0.36, 1.93, 35.95], [-1.81, 1.93, 33.86], [-3.34, 3.95, 33.86], [-4.88, 3.95, 31.83], [-0.25, 1.92, 31.85], [-1.7, 1.93, 29.81], [-3.19, 3.94, 29.92], [-4.82, 3.89, 28.06], [-0.71, 1.94, 27.52], [-11.18, 3.95, 48.01], [-6.5, 1.93, 48.69], [-7.79, 1.93, 46.46], [-9.31, 3.95, 46.35], [-10.78, 3.95, 44.26], [-6.35, 1.93, 44.32], [-7.78, 1.93, 42.21], [-9.3, 3.95, 42.21], [-10.76, 3.94, 40.12], [-6.32, 1.93, 40.12], [-7.78, 1.93, 38.03], [-9.3, 3.95, 38.03], [-10.76, 3.94, 35.95], [-6.32, 1.93, 35.95], [-7.78, 1.93, 33.86], [-9.3, 3.95, 33.86], [-10.68, 3.94, 31.72], [-6.41, 1.93, 31.71], [-7.88, 1.93, 29.58], [-9.42, 3.95, 29.46], [-11.14, 3.97, 27.47], [-6.17, 1.87, 27.68]], "largest_force_eV_per_A": 0.007}, "run_times": ["structure search with the learned potential PET-MAD and D3 (119 atoms): 344 s on 16 vCPUs (AMD EPYC).", "r²SCAN+rVV10 potentials and edges of a bulk crystal in our DFT code, 2 runs (2 to 5 atoms): 7 to 13 s each on 16 vCPUs (Intel Xeon).", "HSE06 band edges of a bulk crystal in our DFT code, 2 runs (2 to 5 atoms): 14 to 19 s each on 16 vCPUs (Intel Xeon).", "r²SCAN+rVV10 relaxation of a slab in our DFT code, 5 runs (44 to 119 atoms): 48 to 1,263 s each on 16 vCPUs (AMD EPYC).", "r²SCAN+rVV10 single point of a slab in our DFT code, 5 runs (44 to 119 atoms): 25 to 179 s each on 16 vCPUs (AMD EPYC)."]}